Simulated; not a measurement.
{"property": "ideal tensile strength", "host": "RhSi", "host_structure": "B20", "load": "tension along [1 1 0]", "series": ["Ideal strengths of B20 RhSi", "The ideal strength of B20 crystals in tension along [1 1 0]"], "definition": "The crystal is stretched along [1 1 0], which is z, with its atoms and the other five stresses relaxed. The x axis is along [0 0 1]. The ideal strength is the first peak of the true stress against the engineering strain, along a path that keeps the cell's periodicity and the symmetry that the load leaves. It is an upper bound for a crystal with no defects, and real ones usually fail far below it.", "method": "r²SCAN, PBEsol and RPBE each relaxed the crystal and followed its own path, in VASP 6.6.1 (a patched build), in a cell of 8 atoms with 864 k-points and Methfessel–Paxton smearing of 0.2 eV. All values are from plane waves to 600 eV and the PAW datasets Rh_sv_GW and Si. Stresses were corrected for the basis's Pulay stress. An optimiser of ours relaxed whatever the load's symmetry leaves free, until what was left should change the stress by about 1% or 0.02 GPa, though a point, even the peak, can be some 6% high where the crystal is about to give way. The highest point was then nudged, within that symmetry, and relaxed again more tightly. A fall of under 2% or 0.12 GPa isn't counted as a peak. The peak is the highest calculated point, so its strain can be off by half a step, and its stress can be about 2% low. The runs had no spin, and at the highest stress a start from parallel moments found no lower state. r²SCAN's path was tested near its highest stress, and further back if it was unstable there. The test took the phonons by finite displacements (Phonopy), at Γ alone, and long waves in every direction from the elastic constants under that stress. It misses instabilities at other wavevectors, and any that has healed by that strain. Wavevectors are in the conventional cell's reciprocal vectors. There is no spin–orbit coupling, zero-point motion or temperature.", "known_errors": "On the cases calculated so far, the main method missed its check against published measurements, most of them taken from abstracts or at second hand: the limit in tension should be at least the strength of the best whiskers, nanowires and sheets, and was 2.4 times that at the median of 31 axes. But it was over 10% below in 5, mostly fcc metals along [1 1 0], whose measurements are themselves doubtful. Over all, the order was right in 84% of the pairs whose measurements differ by over 30%. In a sample of cases, a finer k-mesh with less smearing moved most peaks by under 1%, but several metals' by up to 7%. Where a curve pauses, the mesh can also decide whether that pause counts as the first peak, and so change the value severalfold. Single points in a second code, our DFT code, on the same structures gave most peak stresses within 2%, and all over 1 GPa within 6%. A metal's first slope is less certain than its peak. ", "peak_stress_GPa": {"r2SCAN": 18.0, "PBEsol": 18.0, "RPBE": 13.3}, "agreement": "The methods span 4.7 GPa, or 29% of their mean size.", "strain_at_the_peak_percent": {"r2SCAN": 11.1, "PBEsol": 11.2, "RPBE": 8.4}, "how_the_path_ends": {"r2SCAN and PBEsol": "The stress passes through a smooth peak.", "RPBE": "The stress falls steeply or the crystal gives way between the peak and a strain of 8.8%."}, "earlier_instability": "In r²SCAN no tested phonon or long wave is clearly unstable at a strain of 10.0%, where the stress is 96% of its highest.", "peak_stress_over_modulus_under_this_load_r2SCAN": 0.07, "unstrained_crystal": {"space_group": "P2_13 (198)", "conventional_cell_to_which_the_indices_refer": {"r2SCAN": {"a_ang": 4.682}, "PBEsol": {"a_ang": 4.674}, "RPBE": {"a_ang": 4.739}}, "modulus_under_this_load_from_the_elastic_constants_r2SCAN_GPa": 259, "the_same_from_a_parabola_through_the_path's_first_three_points_r2SCAN_GPa": 259, "structure_r2SCAN": {"cell_ang": [[0.0, 3.311, 3.311], [0.0, -3.311, 3.311], [4.682, 0.0, 0.0]], "atoms_ang": ["Rh 0.715 0.000 1.011", "Rh 3.056 -1.655 3.955", "Rh 1.626 0.644 4.966", "Rh 3.967 1.011 3.311", "Si 3.943 0.000 5.576", "Si 1.602 1.655 2.702", "Si 3.081 -0.609 1.655", "Si 0.740 -1.046 3.311"]}}, "path_r2SCAN": {"columns": ["strain_percent", "stress_GPa", "energy_meV_per_atom", "volume_change_percent", "strain_along_x_percent", "strain_along_y_percent", "the_Rh–Rh_bond_that_stretches_most_ang"], "rows": ["0.0 | 0.0 | 0.0 | 0.0 | 0.0 | 0.0 | 2.891", "1.0 | 2.51 | 1.0 | 0.4 | -0.4 | -0.3 | 2.914", "2.5 | 5.97 | 6.1 | 0.9 | -0.9 | -0.6 | 2.951", "5.0 | 10.9 | 22.7 | 1.9 | -1.8 | -1.2 | 3.017", "7.5 | 14.6 | 47.5 | 2.9 | -2.6 | -1.7 | 3.088", "10.0 | 17.4 | 78.2 | 3.9 | -3.3 | -2.3 | 3.166", "10.8 | 17.8 | 88.3 | 4.2 | -3.5 | -2.5 | 3.202", "11.1 | 18.0 | 93.4 | 4.3 | -3.5 | -2.7 | 3.226", "11.5 | 18.0 | 99.0 | 4.9 | -3.9 | -2.2 | 3.16", "12.5 | 18.4 | 112.1 | 4.7 | -3.9 | -3.2 | 3.278", "12.8 | 17.9 | 116.0 | 4.6 | -3.8 | -3.6 | 3.339", "13.1 | 17.5 | 120.2 | 4.7 | -3.8 | -3.8 | 3.368", "13.8 | 16.0 | 127.9 | 4.6 | -3.7 | -4.5 | 3.437"]}, "tests_of_stability_r2SCAN": {"columns": ["strain_percent", "lowest_phonon", "stiffness_of_the_softest_long_wave_GPa"], "rows": ["10.0 | 1.86 THz at Γ | 24.2"]}, "path_PBEsol_strain_percent_and_stress_GPa": "0.0 -0.01; 1.0 2.51; 2.5 5.99; 5.0 10.9; 7.5 14.7; 10.0 17.3; 11.2 18.0; 12.5 17.5; 12.8 17.0; 13.1 16.3; 13.8 13.8", "path_RPBE_strain_percent_and_stress_GPa": "0.0 0.0; 1.0 2.16; 2.5 5.15; 5.0 9.37; 6.2 11.1; 7.5 12.6; 8.1 13.3; 8.4 13.3; 8.8 10.0", "at_the_highest_stress_r2SCAN": {"space_group": "P2_1 (4)", "stresses_xx_yy_zz_yz_xz_xy_GPa_tension_positive": [-0.02, -0.01, 18.0, 0.0, 0.0, 0.0], "bonds_in_the_cell_with_their_lengths_unstrained_and_here_ang": ["2 Rh–Rh: 2.89 to 3.23", "2 Si–Si: 2.90 to 3.22", "2 Rh–Si: 2.48 to 2.72", "2 Rh–Si: 2.52 to 2.70", "2 Rh–Si: 2.53 to 2.70", "2 Si–Si: 2.90 to 3.07", "2 Rh–Si: 2.53 to 2.67", "14 more sets", "2 Rh–Si: 2.52 to 2.45", "2 Rh–Si: 2.48 to 2.40", "4 Si–Si: 2.90 to 2.80"], "structure": {"cell_ang": [[0.0, 3.221, 3.609], [0.0, -3.221, 3.75], [4.516, 0.0, 0.0]], "atoms_ang": ["Rh 0.665 -0.016 1.172", "Rh 2.923 -1.594 4.383", "Rh 1.586 0.645 5.511", "Rh 3.844 0.965 3.653", "Si 3.824 -0.022 6.193", "Si 1.566 1.632 2.972", "Si 2.957 -0.544 1.895", "Si 0.699 -1.066 3.660"]}}, "run_times": ["r²SCAN relaxation of the crystal, in VASP (8 atoms): 1,737 s on 32 vCPUs (AMD EPYC).", "r²SCAN relaxations along the path, in VASP, 6 runs (8 atoms): 1,146 to 2,376 s each on 32 vCPUs (AMD EPYC).", "r²SCAN single point at the peak, and a trial of moments, in VASP (8 atoms): 491 s on 32 vCPUs (Intel Xeon).", "r²SCAN phonons and stiffness of the unstrained crystal, in VASP (32 atoms): 4,764 s on 32 vCPUs (AMD EPYC).", "r²SCAN phonons and stiffness of the strained crystal, in VASP (8 atoms): 4,240 s on 32 vCPUs (Intel Xeon).", "PBEsol relaxation of the crystal, in VASP (8 atoms): 66 s on 32 vCPUs (AMD EPYC).", "PBEsol relaxations along the path, in VASP, 3 runs (8 atoms): 414 to 1,703 s each on 32 vCPUs (AMD EPYC).", "RPBE relaxation of the crystal, in VASP (8 atoms): 128 s on 32 vCPUs (AMD EPYC).", "RPBE relaxations along the path, in VASP, 3 runs (8 atoms): 1,368 to 2,072 s each on 32 vCPUs (AMD EPYC)."]}